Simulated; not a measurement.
{"property": "how strain changes a point defect's energies", "host": "α-quartz", "formula": "SiO2", "defect": "C on a site of Si paired with an interstitial Na", "symbol": "C_Si–Na_i", "method": "Plane-wave PAW DFT, in a supercell of 144 sites with one k-point away from Γ, Gaussian smearing of 0.01 eV and no symmetry, at 0 K and without vibrations, dispersion or spin–orbit coupling. Each charge starts from its own lowest site, structure and spin, which a search of many sites, rebonded shapes and random moves had found in r²SCAN and HSE06, without strain and with an older build. HSE06 relaxed the atoms to 0.005 eV/Å without strain, and to 0.01 at each strain of the series. DD-r²SCAN and r²SCAN each moved the atoms again, without strain. Each method has its own lattice and elastic constants, and its cutoff's middle is 510 eV in HSE06, 570 eV in DD-r²SCAN and 570 eV in r²SCAN. DD-r²SCAN is a dielectric-dependent global hybrid on r²SCAN, whose 41.7% of exact exchange is the inverse of r²SCAN's optical permittivity. G₀W₀ gives only the slope of the host's gap, on r²SCAN's orbitals and lattice and among 4×4×2 k-points, and warned that its gap or screening isn't converged. Each relaxed cell was searched for lower electronic states, with an open shell's net spin held. A strained one starts from the unstrained structure and magnetic order, so another form may come lower under strain. Dipoles come from the stress less the perfect supercell's, averaged over the defect's own symmetry. Charged formation energies have Kumagai and Oba's correction, with r²SCAN's static permittivity and its slope in the strain. Their dipoles take the band edge's own slope, in place of the program's estimated offset.", "known_error": "Against measurements, and as a share of their mean size, HSE06 missed the volumes of 12 dopants in Si, Ge, GaAs and diamond by 20% on average, the pressure shifts of 16 levels in Si, Ge, GaAs and InP by 19%, and the traceless dipoles of 6 defects in Si and diamond by 26%, with every clear sign right. Most of those levels' shifts are largely the band's own. No other host was checked, and so no oxide or nitride.", "definitions": "Strain and stress are positive in tension. The conventional cell's a lies along x and its b in the plane of x and y, and tensors are listed as xx, yy, zz, yz, xz and xy. The elastic dipole is minus the formation energy's slope in the strain, with the atoms' chemical potentials fixed. The relaxation volume is that energy's slope in the pressure, where 1 Å³ is 6.24 meV/GPa. It's the crystal's change of volume at a fixed number of sites. An atom's listed neighbours are only its nearest, and may leave out bonds that are over about a tenth longer. A charged defect's values depend on where its electrons go, and have the Fermi level tied to the valence band's top unless they name the conduction band. Where a strain splits either edge, dipoles and slopes take its mean, while the series takes the highest valence state and the lowest conduction one. Under biaxial strain the crystal is a film on the named plane with a free face, and under uniaxial stress a bar along the named direction with free sides, both by linear elasticity. Slopes are for the printed orientation under each equivalent plane or direction. The series takes at each sign the one that lowers the energy most, as if the defect could turn. Each charge is oriented and turned by itself, so the difference of two charges' printed slopes needn't be a level's. The values hold only for the printed form and its copies under the host's symmetry. Any form on an unlike site or along an unlike bond wasn't strained, though it can lie close in energy and have slopes of the other sign.", "notes": ["In this host relaxation volumes, and the slopes that follow from them, can depend on the supercell's size. In r²SCAN a larger supercell changed 5 of 14 tested states' relaxation volumes in this host by 12 to 26%.", "A charged state's volume from the pressure series' energies is rough in this host. A level that involves a strongly relaxed state can depend on the cell. ", "At the charge +2: In the search this pair lay above its separated parts at every Fermi level, so it isn't bound, and would last only while they can't move.", "By the search it can also take the charge -2 and -1, at which it wasn't strained.", "All the methods share a supercell and k-point that needn't have the host's symmetry. Where an unpaired electron has nearly equal orbitals to choose from, that can pick one or turn the dipole.", "At a biaxial strain of -2% in HSE06, the charge +2 may have changed its form, as an atom moved 0.33 Å.", "In HSE06 the relaxation volume of the charge +2 is -5.8 Å³ by the energies at the two pressures, against -4.2 by the stress, so it's unsure or changes quickly with the volume."], "host_crystal": {"space_group": "P3_221", "a_b_c_Å": {"HSE06": [4.982, 4.982, 5.467], "DD-r²SCAN": [4.904, 4.904, 5.392], "r²SCAN": [4.919, 4.919, 5.416]}, "volume_per_atom_Å3": {"HSE06": 13.06, "DD-r²SCAN": 12.48, "r²SCAN": 12.61}, "bulk_modulus_GPa": {"HSE06": 32, "DD-r²SCAN": 36, "r²SCAN": 38}, "elastic_constants_in_HSE06_GPa": {"C11": 87, "C12": -3, "C13": 7, "C14": 20, "C24": -20, "C33": 94, "C44": 55, "C56": 20, "C66": 45}, "band_gap_eV": {"HSE06": 7.7, "DD-r²SCAN": 10.63, "r²SCAN": 6.61}, "gap_under_pressure_meV_per_GPa": {"HSE06": 105.0, "DD-r²SCAN": 129.0, "r²SCAN": 93.1, "G₀W₀": 77.2}, "dipole_to_add_per_unit_charge_for_the_conduction_band_in_HSE06_eV": [3.5, 3.5, 3.0, 0.0, 0.0, 0.0]}, "states": [{"charge": 2, "net_spin_μB": 1, "structure_in_HSE06": {"point_group_within_0.04_Å": "1", "in_words": "One C lies between the sites, with 3 O at 1.26 to 1.30 Å. One Na lies between the sites, with 6 O at 2.22 to 2.54 Å and 3 Si at 2.93 to 2.94 Å. One O has 1 C at 1.30 Å and 1 Si at 1.73 Å, and lies 0.58 Å from a site of O, which in the perfect crystal has 2 neighbours at a mean 1.61 Å. A site of Si, which in the perfect crystal has 4 neighbours at a mean 1.61 Å, is empty, with 3 O at 1.47 to 1.59 Å and 1 O at 1.83 Å from its middle. The host's other largest moves are O by 0.47 Å, O by 0.46 Å, O by 0.43 Å and O by 0.39 Å. The largest moments, in μB, are 0.86 on O.", "nearest_atoms_Å": ["C 0.73 -0.89 -0.21", "O 0.65 0.19 0.51", "Na -1.29 1.35 0.23", "O 1.48 -0.99 -1.21", "O -0.01 -1.88 0.08", "Si 1.48 1.53 1.22", "O -1.32 0.06 -1.67", "O -3.13 2.58 0.14", "O 0.24 2.40 1.79", "O -1.14 3.24 -1.32", "O -2.90 1.01 2.16", "Si -4.03 1.72 1.21", "Si -2.57 3.81 -0.76", "O -2.03 -3.51 0.19", "O -2.30 5.10 0.14", "O -0.39 4.96 1.94"]}, "Bader_charges_and_volumes_in_HSE06": "C +2.50 e and 2.5 Å³; Na +0.89 e and 8.2 Å³; O -1.43 e and 14.3 Å³; the perfect host's O -1.68 e and 18.2 Å³; the perfect host's Si +3.35 e and 2.7 Å³", "elastic_dipole_eV": {"HSE06": [4.4, -5.3, -1.8, 0.1, 5.8, -3.2], "DD-r²SCAN": [3.4, -4.4, -1.8, 0.4, 5.8, -3.3], "r²SCAN": [3.5, -3.2, -0.6, 0.0, 5.8, -3.3]}, "relaxation_volume_Å3": {"HSE06": -4.2, "DD-r²SCAN": -3.8, "r²SCAN": -0.3}, "relaxation_volume_with_the_Fermi_level_at_the_conduction_band_Å3": {"HSE06": 29.4, "DD-r²SCAN": 37.5, "r²SCAN": 29.5}, "slopes_of_the_formation_energy": {"meV_per_%_of_biaxial_strain": {"(0 0 1)": {"HSE06": 6, "DD-r²SCAN": 7, "r²SCAN": -4}}, "meV_per_%_of_strain_under_uniaxial_stress": {"[1 0 0]": {"HSE06": -47, "DD-r²SCAN": -41, "r²SCAN": -41}, "[1 1 0]": {"HSE06": 76, "DD-r²SCAN": 79, "r²SCAN": 69}, "[0 1 0]": {"HSE06": -19, "DD-r²SCAN": -29, "r²SCAN": -33}}}}, {"charge": 1, "net_spin_μB": 0, "structure_in_HSE06": {"point_group_within_0.1_Å": "1", "in_words": "One C has 4 O at 1.35 to 1.42 Å, and lies 0.28 Å from a site of Si, which in the perfect crystal has 4 neighbours at a mean 1.61 Å. One Na lies between the sites, with 3 O at 2.18 to 2.29 Å, 3 O at 2.46 to 2.49 Å and 3 Si at 2.86 to 2.93 Å. One O has 1 C at 1.42 Å and 1 Si at 1.66 Å, and lies 0.44 Å from a site of O, which in the perfect crystal has 2 neighbours at a mean 1.61 Å. The host's other largest moves are O by 0.44 Å, O by 0.40 Å, O by 0.39 Å and O by 0.37 Å.", "nearest_atoms_Å": ["C 1.15 -0.36 -0.39", "Na -1.49 -0.45 0.35", "O 0.36 0.69 0.16", "O 1.96 0.12 -1.37", "O 1.88 -0.94 0.61", "O 0.21 -1.26 -0.93", "Si 0.02 1.82 1.33", "O -3.46 -1.35 0.69", "O -3.20 0.32 -1.24", "O -1.48 -2.22 2.07", "O -1.26 1.22 2.18", "Si -2.90 -2.69 1.44", "Si -4.34 -0.47 -0.37", "O -0.55 -3.75 -1.21", "O -2.27 -5.77 -1.34"]}, "Bader_charges_and_volumes_in_HSE06": "C +2.31 e and 2.2 Å³; Na +0.89 e and 8.1 Å³; O -1.42 e and 14.4 Å³", "elastic_dipole_eV": {"HSE06": [-1.3, -8.0, -8.7, 1.1, -1.0, 2.4], "DD-r²SCAN": [-0.3, -7.3, -8.0, 1.0, -1.1, 2.7], "r²SCAN": [0.6, -6.3, -6.9, 0.8, -1.2, 2.9]}, "relaxation_volume_Å3": {"HSE06": -29.3, "DD-r²SCAN": -22.2, "r²SCAN": -16.6}, "relaxation_volume_with_the_Fermi_level_at_the_conduction_band_Å3": {"HSE06": -12.5, "DD-r²SCAN": -1.5, "r²SCAN": -1.7}, "slopes_of_the_formation_energy": {"meV_per_%_of_biaxial_strain": {"(0 0 1)": {"HSE06": 81, "DD-r²SCAN": 63, "r²SCAN": 41}}, "meV_per_%_of_strain_under_uniaxial_stress": {"[1 0 0]": {"HSE06": 8, "DD-r²SCAN": -9, "r²SCAN": -21}, "[1 1 0]": {"HSE06": 30, "DD-r²SCAN": 14, "r²SCAN": 3}, "[0 1 0]": {"HSE06": 79, "DD-r²SCAN": 76, "r²SCAN": 69}}}}, {"charge": 0, "net_spin_μB": 1, "structure_in_HSE06": {"point_group_within_0.04_Å": "1", "in_words": "One C lies between the sites, with 3 O at 1.32 to 1.39 Å. One Na lies between the sites, with 1 O at 2.10 Å, 3 O at 2.32 to 2.44 Å and 2 Si at 2.88 to 2.97 Å. One O has 1 Si at 1.55 Å and 1 Na at 2.10 Å, and lies 0.69 Å from a site of O, which in the perfect crystal has 2 neighbours at a mean 1.61 Å. A site of Si, which in the perfect crystal has 4 neighbours at a mean 1.61 Å, is empty, with 2 O at 1.40 to 1.45 Å, 1 O at 1.69 Å and 1 O at 1.97 Å from its middle. The host's other largest moves are O by 0.51 Å, O by 0.47 Å, O by 0.42 Å and O by 0.33 Å. The largest moments, in μB, are 0.56 on C, 0.12 on O, 0.11 on O and 0.10 on O.", "nearest_atoms_Å": ["C 1.23 -0.91 -0.64", "Na -1.35 -0.36 0.66", "O -0.35 1.44 0.27", "O 1.76 0.18 -1.17", "O -0.05 -1.22 -1.06", "O 1.36 -1.01 0.72", "Si -0.57 2.25 1.57", "O -3.60 -1.10 0.92", "O -1.74 -2.10 2.33", "O -1.23 3.72 1.24", "O 0.73 2.50 2.52", "Si -3.18 -2.47 1.69"]}, "Bader_charges_and_volumes_in_HSE06": "C +1.79 e and 5.8 Å³; Na +0.89 e and 8.7 Å³; O -1.62 e and 19.3 Å³", "elastic_dipole_eV": {"HSE06": [3.5, 2.6, -2.7, 3.9, -5.0, -3.1], "DD-r²SCAN": [4.3, 3.0, -2.7, 3.5, -4.6, -2.2], "r²SCAN": [4.7, 3.5, -2.1, 3.4, -4.1, -1.6]}, "relaxation_volume_Å3": {"HSE06": 6.9, "DD-r²SCAN": 8.3, "r²SCAN": 10.2}, "slopes_of_the_formation_energy": {"meV_per_%_of_biaxial_strain": {"(0 0 1)": {"HSE06": -65, "DD-r²SCAN": -77, "r²SCAN": -88}}, "meV_per_%_of_strain_under_uniaxial_stress": {"[1 0 0]": {"HSE06": -21, "DD-r²SCAN": -26, "r²SCAN": -31}, "[1 1 0]": {"HSE06": -24, "DD-r²SCAN": -31, "r²SCAN": -36}, "[0 1 0]": {"HSE06": -48, "DD-r²SCAN": -42, "r²SCAN": -43}}}}], "levels": [{"transition": "(+2/+1)", "notes": ["In r²SCAN it lies outside the gap."], "above_the_valence_band_eV": {"HSE06": 0.3, "DD-r²SCAN": 1.92, "r²SCAN": -0.6}, "growth_of_its_distance_from_the_valence_band_meV_per_GPa": {"HSE06": -156, "DD-r²SCAN": -114, "r²SCAN": -102}, "growth_of_its_distance_from_the_conduction_band_meV_per_GPa": {"HSE06": 261, "DD-r²SCAN": 243, "r²SCAN": 195}}, {"transition": "(+1/0)", "above_the_valence_band_eV": {"HSE06": 5.53, "DD-r²SCAN": 7.42, "r²SCAN": 4.7}, "growth_of_its_distance_from_the_valence_band_meV_per_GPa": {"HSE06": 226, "DD-r²SCAN": 190, "r²SCAN": 168}, "growth_of_its_distance_from_the_conduction_band_meV_per_GPa": {"HSE06": -121, "DD-r²SCAN": -61, "r²SCAN": -75}}], "agreement_of_the_methods": "Each of the defect's volumes and slopes has 3 methods. Of the 20 that aren't close to zero, they differ on the sign of 1 (the uniaxial slope for the charge +1 on [1 0 0]), and their range is a median 33% of the largest size. They agree on the order of the charges' volumes.", "series_in_HSE06": {"hydrostatic_pressure": {"volume_change_%": [-1.5, 0.0, 1.5], "pressure_GPa": [0.52, 0.0, -0.45], "band_gap_eV": [7.754, 7.702, 7.649], "charge_+2": {"change_in_formation_energy_meV": [-10, 0, 25], "the_same_at_the_conduction_band_meV": [94, 0, -81], "mean_distance_from_C_to_its_3_nearest_O_Å": [1.273, 1.274, 1.275], "mean_distance_from_Na_to_its_5_nearest_O_Å": [2.33, 2.33, 2.333]}, "charge_+1": {"change_in_formation_energy_meV": [-84, 0, 100], "the_same_at_the_conduction_band_meV": [-32, 0, 46], "mean_distance_from_C_to_its_4_nearest_O_Å": [1.389, 1.39, 1.391], "mean_distance_from_Na_to_its_3_nearest_O_Å": [2.213, 2.218, 2.222]}, "charge_0": {"change_in_formation_energy_meV": [23, 0, -16], "mean_distance_from_C_to_its_3_nearest_O_Å": [1.357, 1.358, 1.359], "mean_distance_from_Na_to_its_2_nearest_O_Å": [2.202, 2.213, 2.223]}, "(+2/+1)_above_the_valence_band_eV": [0.225, 0.373], "(+1/0)_above_the_valence_band_eV": [5.641, 5.535, 5.419]}, "biaxial_strain_on_(0 0 1)": {"strain_%": [-2.0, -1.0, 0.0, 1.0, 2.0], "stress_GPa": [-1.82, -0.88, 0.0, 0.78, 1.53], "volume_change_per_unit_strain": 1.85, "band_gap_eV": [7.834, 7.768, 7.702, 7.633, 7.55], "rise_of_the_valence_top_beyond_its_mean_slope_meV": [-1, -1, 0, 4, 21], "charge_+2": {"change_in_formation_energy_meV": [-6, -4, 0, 19, 81], "the_same_at_the_conduction_band_meV": [257, 128, 0, -119, -224], "mean_distance_from_C_to_its_3_nearest_O_Å": [1.273, 1.273, 1.274, 1.275, 1.276], "mean_distance_from_Na_to_its_5_nearest_O_Å": [2.395, 2.33, 2.33, 2.332, 2.337]}, "charge_+1": {"change_in_formation_energy_meV": [-132, -74, 0, 97, 238], "the_same_at_the_conduction_band_meV": [0, -8, 0, 28, 86], "mean_distance_from_C_to_its_4_nearest_O_Å": [1.387, 1.389, 1.39, 1.391, 1.393], "mean_distance_from_Na_to_its_3_nearest_O_Å": [2.199, 2.21, 2.218, 2.225, 2.227]}, "charge_0": {"change_in_formation_energy_meV": [148, 69, 0, -56, -90], "mean_distance_from_C_to_its_3_nearest_O_Å": [1.356, 1.357, 1.358, 1.359, 1.361], "mean_distance_from_Na_to_its_2_nearest_O_Å": [2.182, 2.197, 2.213, 2.227, 2.234]}, "(+1/0)_above_the_valence_band_eV": [5.814, 5.677, 5.535, 5.381, 5.206]}, "uniaxial_stress_along_[1 0 0]_unless_another_is_named": {"strain_%": [-1.0, 0.0, 1.0], "stress_GPa": [-0.8, 0.0, 0.8], "volume_change_per_unit_strain": 0.89, "band_gap_eV": [7.733, 7.702, 7.657], "rise_of_the_valence_top_beyond_its_mean_slope_meV": [0, 0, 13], "charge_+2": {"direction": ["[1 1 0]", null, "[1 0 0]"], "change_in_formation_energy_meV": [-72, 0, -23], "the_same_at_the_conduction_band_meV": [-11, 0, -114], "mean_distance_from_C_to_its_3_nearest_O_Å": [1.273, 1.274, 1.274], "mean_distance_from_Na_to_its_5_nearest_O_Å": [2.329, 2.33, 2.332]}, "charge_+1": {"direction": ["[0 1 0]", null, "[1 0 0]"], "change_in_formation_energy_meV": [-76, 0, 29], "the_same_at_the_conduction_band_meV": [-46, 0, -17], "mean_distance_from_C_to_its_4_nearest_O_Å": [1.39, 1.39, 1.391], "mean_distance_from_Na_to_its_3_nearest_O_Å": [2.219, 2.218, 2.22]}, "charge_0": {"direction": ["[1 0 0]", null, "[0 1 0]"], "change_in_formation_energy_meV": [24, 0, -48], "mean_distance_from_C_to_its_3_nearest_O_Å": [1.357, 1.358, 1.358], "mean_distance_from_Na_to_its_2_nearest_O_Å": [2.208, 2.213, 2.214]}, "(+1/0)_above_the_valence_band_eV": [5.635, 5.535, 5.458]}}, "run_times": ["HSE06 relaxation and search for lower states of the perfect supercell, in the DFT code (144 atoms): 24 s on one H200.", "HSE06 relaxation and search for lower states, in the DFT code, 3 runs (145 atoms): 25 to 42 s each on one H100.", "HSE06 relaxations and searches for lower states under strain of the perfect supercell, in the DFT code, 2 runs (144 atoms): 36 to 37 s each on one H100.", "HSE06 relaxations and searches for lower states under strain of the perfect supercell, in the DFT code, 3 runs (144 atoms): 38 to 68 s each on one H200.", "HSE06 relaxations and searches for lower states under strain, in the DFT code, 3 runs (145 atoms): 149 to 222 s each on one H100.", "DD-r²SCAN relaxation and search for lower states of the perfect supercell, in the DFT code (144 atoms): 47 s on one H200.", "DD-r²SCAN relaxation and search for lower states, in the DFT code, 3 runs (145 atoms): 39 to 70 s each on one H100.", "r²SCAN relaxation and search for lower states of the perfect supercell, in the DFT code (144 atoms): 97 s on 8 vCPUs (AMD EPYC).", "r²SCAN relaxation and search for lower states, in the DFT code, 3 runs (145 atoms): 138 to 284 s each on 8 vCPUs (AMD EPYC 9755)."]}